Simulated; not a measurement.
{"material": "Fm-3m TaC(100) on P2₁/c As₂S₃(010)", "family": "metals on semiconductors and insulators", "design": {"substrate": "As2S3", "film": "TaC", "fit": 1}, "method": "One abrupt interface between two stoichiometric slabs in vacuum, at 0 K, with the film strained to the substrate. Indices are on the axes of each space group's standard setting. Each crystal was relaxed beforehand in r²SCAN+rVV10 in VASP. The learned potential PET-MAD ranked its faces and endings, and with D3 chose the arrangement, and but for magnetic metals and some other magnets set the film's thinning and inner displacements and each slab's far face, which DFT holds as they are. r²SCAN+rVV10 in our DFT code (PAW, 480 eV, dipole correction) relaxed up to 6 Å on each side of the interface, and the same atoms of each slab alone, for up to three pairs of endings. The values are those of the pair with the highest work of separation less the cost of its two cuts, which is the potential's less what the bare slabs gain in DFT. Band edges are those of the unstrained bulk crystals in HSE06, plus any spin–orbit shift from r²SCAN in VASP, lined up by the atoms' potentials in each slab's middle, and followed to the interface along any field there.", "check_against_measurements": {"summary": "The barriers were compared with published measurements on 249 pairs, whatever face was measured and with a pair's two barriers related by its measured gap, and were 0.45 eV off for electrons and 0.53 for holes (root mean square), with the largest misses on wide gaps. Their differences between two substrates under one metal beat predicting none, though for electrons only narrowly without the gaps of over 5 eV, but those between two metals on one substrate didn't: they were 0.44 eV off against 0.38, though 70% of those measured at 0.2 eV or more had the right sign. The works were compared with those of 62 pairs, mostly from liquid drops on ceramics or glass and then raised by 28% (the median by which the solid metals' calculated surface energies exceed their liquids' measured surface tensions), and were 0.76 J/m² too high on average, most of all on nitrides, SiC and diamond, and their differences were worse than predicting none (1.04 against 0.54 J/m²). The dipole is unchecked. Where two metals' barriers were calculated to differ by 0.65 eV or more, the measured difference was typically a third of that, so a ranking of metals is the calculation's, and may not hold in real contacts. The 25 electron barriers that were calculated at 0.6 eV or less, with 1.5 eV or more for holes, were 0.5 eV too low on average. About a fifth of the library was added after this comparison: most of its magnets, ordered alloys and semimetals, every crystal of over 24 atoms, and those with Pr, Nd or a noble gas. Eleven electron barriers with those metals, seven of them Cr's, were then 0.77 eV off, or 0.43 without Cr on BN, which was 2.2 eV too low. Three more were stopped unfinished.", "properties": {"electron barrier": {"bar": "missed, with an error in a change of substrate of 0.63 eV, against a bar of 0.40 and 1.31 for predicting no change", "least_change_taken_as_resolved": "0.65 eV"}, "hole barrier": {"bar": "missed, with an error in a change of substrate of 0.80 eV, against a bar of 0.40 and 1.71 for predicting no change", "least_change_taken_as_resolved": "0.8 eV"}}, "failed": {"a barrier's change between two metals on one substrate": "an error of 0.44 eV, against a bar of 0.40 and 0.38 for predicting no change", "work of separation": "an error in a change of 1.04 J/m², against a bar of 0.45 and 0.54 for predicting no change"}}, "warnings": ["Nothing tests how far the two crystals would react in time, or whether this interface could be grown. Other faces, endings or oxygen contents can give very different values."], "caution": "Some of these results are doubtful; see the notes after them.", "substrate": {"formula": "As2S3", "space_group": "P2_1/c", "lattice_lengths_A": [4.258, 9.609, 12.206], "face": "(010)", "cells_in_the_ending": 1, "outer_planes_before_relaxing": "S₂, As₂S at 0.9 Å, As₂S at 2.0 Å, S₂ at 2.7 Å", "on_the_relaxed_bare_face": "each element's outermost atom lies at a depth of 0.0 Å for S and 0.7 Å for As", "hse06_gap_eV": 2.7, "r2scan_rvv10_gap_without_spin_orbit_coupling_eV": 2.06, "spin_orbit_coupling_included": true, "bare_ionisation_energy_eV": 6.29, "bare_electron_affinity_eV": 3.59}, "film": {"formula": "TaC", "space_group": "Fm-3m", "lattice_lengths_A": [4.455, 4.455, 4.455], "face": "(100)", "cells_in_the_ending": 1, "outer_planes_before_relaxing": "TaC, TaC at 2.2 Å", "on_the_relaxed_bare_face": "each element's outermost atom lies at a depth of 0.0 Å for C and 0.2 Å for Ta", "note": "The lattice lengths are the unstrained crystal's, and the bare levels the strained film's.", "bare_work_function_eV": 3.58}, "fit": "10 cells of TaC(100) on 2 of As₂S₃(010), with [001] along [100], in 97.7 Å² and 200 atoms; the film is strained by +3.0% and −4.5% in the plane and +0.4% along its normal", "values": {"electron_barrier_eV": 0.77, "hole_barrier_eV": 1.93, "work_of_separation_J_per_m2": 0.81, "shortest_distance_across_A": 2.58, "interface_dipole_eV": -0.78}, "standard_errors": {}, "definitions": {"electron_barrier_eV": "The substrate's conduction edge less the Fermi level.", "hole_barrier_eV": "The Fermi level less the substrate's valence edge.", "work_of_separation_J_per_m2": "The energy to part the interface into two relaxed slabs, with the film still strained.", "shortest_distance_across_A": "The shortest distance between an atom of the substrate and one of the film.", "interface_dipole_eV": "How far joining raises the film's levels against the substrate's, from where a common vacuum level puts them."}, "search": ["the learned potential PET-MAD, with D3's dispersion, relaxed 32 placings, and has a work of separation of 0.73 J/m² for this one", "As₂S₃ ends, before relaxing and in one cell of its face, in S₂, As₂S at 0.9 Å, As₂S at 2.0 Å, S₂ at 2.7 Å", "TaC ends, before relaxing and in one cell of its face, in TaC, TaC at 2.2 Å"], "other_endings": [], "bonding": "shortest distance across 2.58 Å (Ta–S, the film's atom first); contacts within 1.17 times their covalent radii and 0.7 Å of both atoms' shortest: Ta–S 5.1 per nm² at 2.58–2.95 Å, Ta–As 2.0 per nm² at 2.76–2.81 Å", "structure": {"cell_A": [[4.258, 0.0, 0.0], [-0.177, 22.943, 0.0], [0.0, 0.0, 44.8]], "symbols": "S S As As S S As As S S S S As As S S As As S S S S As As S S As As S S S S As As S S As As S S S S As As S S As As S S S S As As S S As As S S S S As As S S As As S S S S As As S S As As S S Ta C Ta C Ta C Ta C Ta C Ta C Ta C Ta C Ta C Ta C Ta C Ta C Ta C Ta C Ta C Ta C Ta C Ta C Ta C Ta C Ta C Ta C Ta C Ta C Ta C Ta C Ta C Ta C Ta C Ta C Ta C Ta C Ta C Ta C Ta C Ta C Ta C Ta C Ta C Ta C Ta C Ta C Ta C Ta C Ta C Ta C Ta C Ta C Ta C Ta C Ta C Ta C Ta C Ta C Ta C Ta C Ta C Ta C Ta C Ta C", "substrate_atoms": 80, "positions_from_the_learned_potential_A": [[0.11, 9.72, 6.88], [0.16, 4.65, 6.97], [1.6, 11.31, 7.56], [1.66, 3.08, 7.66], [2.47, 7.18, 7.88], [0.38, 1.44, 8.6], [3.75, 8.82, 8.86], [3.77, 5.61, 8.92], [2.23, 10.38, 9.5], [2.28, 4.01, 9.63], [2.02, 7.48, 11.69], [2.08, 1.14, 11.87], [0.55, 5.89, 12.42], [0.57, 2.69, 12.54], [3.93, 10.07, 12.68], [1.84, 4.33, 13.52], [2.65, 8.43, 13.66], [2.72, 0.15, 13.79], [4.16, 6.88, 14.34], [4.2, 1.75, 14.52], [-0.03, 9.72, 16.49], [0.0, 4.6, 16.67], [1.45, 11.32, 17.22], [1.51, 3.04, 17.35], [2.33, 7.14, 17.49], [0.24, 1.4, 18.33], [3.6, 8.78, 18.47], [3.62, 5.58, 18.59], [2.09, 10.33, 19.14], [2.14, 3.99, 19.32], [1.61, 7.51, 22.1], [1.74, 0.89, 21.47], [0.36, 5.67, 22.22], [0.27, 2.47, 22.04], [4.01, 10.71, 24.12], [1.63, 3.95, 23.08], [2.78, 7.99, 24.02], [2.35, 0.01, 23.48], [3.57, 5.91, 24.24], [3.78, 1.63, 24.1], [0.02, 21.19, 6.88], [0.07, 16.12, 6.97], [1.51, 22.79, 7.56], [1.57, 14.55, 7.66], [2.38, 18.65, 7.88], [0.29, 12.91, 8.6], [3.66, 20.29, 8.86], [3.68, 17.08, 8.92], [2.14, 21.86, 9.5], [2.2, 15.48, 9.63], [1.94, 18.96, 11.69], [1.99, 12.61, 11.87], [0.46, 17.36, 12.42], [0.48, 14.16, 12.54], [3.84, 21.54, 12.68], [1.75, 15.81, 13.52], [2.57, 19.9, 13.66], [2.64, 11.62, 13.79], [4.08, 18.35, 14.34], [4.11, 13.22, 14.52], [-0.12, 21.2, 16.49], [-0.08, 16.07, 16.67], [1.36, 22.79, 17.22], [1.43, 14.52, 17.35], [2.24, 18.61, 17.49], [0.15, 12.87, 18.33], [3.51, 20.25, 18.47], [3.53, 17.06, 18.59], [2.0, 21.8, 19.14], [2.06, 15.46, 19.32], [1.66, 19.19, 21.23], [1.94, 12.59, 22.01], [0.22, 17.56, 21.81], [0.51, 14.33, 22.02], [3.59, 21.51, 22.45], [1.69, 16.13, 22.78], [2.24, 19.92, 23.32], [2.61, 12.4, 24.19], [3.77, 18.37, 23.89], [3.86, 14.3, 24.14], [1.87, 19.5, 37.69], [1.89, 17.21, 37.92], [3.99, 19.5, 35.54], [1.86, 19.5, 35.62], [1.87, 19.49, 33.37], [1.85, 21.79, 33.37], [4.0, 19.52, 31.09], [1.87, 19.49, 31.16], [1.88, 19.53, 28.94], [4.0, 19.49, 28.87], [4.01, 19.49, 26.79], [1.88, 19.48, 26.58], [2.01, 1.15, 37.69], [1.85, 21.8, 37.92], [4.14, 1.14, 35.54], [2.0, 1.14, 35.62], [2.01, 1.14, 33.37], [1.99, 3.43, 33.37], [4.14, 1.15, 31.1], [2.01, 1.13, 31.16], [2.0, 1.11, 28.93], [4.13, 1.15, 28.86], [4.15, 1.16, 26.72], [2.01, 1.15, 26.6], [3.98, 21.8, 37.69], [4.0, 19.5, 37.92], [1.85, 21.79, 35.54], [3.97, 21.79, 35.62], [3.98, 21.79, 33.37], [4.14, 1.14, 33.37], [1.85, 21.79, 31.09], [3.98, 21.8, 31.15], [3.98, 21.84, 28.92], [1.85, 21.78, 28.85], [1.86, 21.78, 26.78], [3.99, 21.78, 26.53], [1.97, 5.74, 37.69], [1.99, 3.44, 37.92], [4.1, 5.73, 35.54], [1.97, 5.73, 35.62], [1.97, 5.73, 33.37], [1.95, 8.02, 33.37], [4.1, 5.79, 31.11], [1.97, 5.71, 31.16], [1.96, 5.85, 28.94], [4.09, 5.72, 28.9], [4.11, 5.71, 26.74], [1.96, 5.71, 26.66], [4.12, 3.44, 37.69], [4.14, 1.15, 37.92], [1.99, 3.44, 35.54], [4.12, 3.44, 35.62], [4.12, 3.43, 33.37], [4.1, 5.73, 33.37], [1.99, 3.4, 31.11], [4.12, 3.46, 31.17], [4.12, 3.39, 28.97], [1.99, 3.45, 28.9], [1.99, 3.45, 26.85], [4.12, 3.46, 26.64], [1.94, 10.33, 37.69], [1.96, 8.03, 37.92], [4.06, 10.32, 35.54], [1.93, 10.32, 35.62], [1.94, 10.32, 33.37], [1.92, 12.61, 33.37], [4.06, 10.31, 31.11], [1.93, 10.33, 31.16], [1.93, 10.24, 28.93], [4.06, 10.35, 28.87], [4.06, 10.36, 26.66], [1.93, 10.34, 26.65], [4.09, 8.03, 37.69], [4.1, 5.74, 37.92], [1.95, 8.03, 35.54], [4.08, 8.03, 35.62], [4.08, 8.02, 33.37], [4.07, 10.32, 33.37], [1.95, 8.01, 31.12], [4.08, 8.05, 31.15], [4.08, 8.05, 28.92], [1.95, 8.03, 28.86], [1.94, 8.05, 26.69], [4.08, 8.06, 26.59], [1.9, 14.91, 37.69], [1.92, 12.62, 37.92], [4.03, 14.91, 35.54], [1.9, 14.91, 35.62], [1.9, 14.91, 33.37], [1.88, 17.2, 33.37], [4.03, 14.91, 31.12], [1.9, 14.91, 31.17], [1.9, 14.91, 28.96], [4.03, 14.9, 28.88], [4.05, 14.94, 26.74], [1.91, 14.93, 26.62], [4.05, 12.62, 37.69], [4.07, 10.32, 37.92], [1.92, 12.62, 35.54], [4.05, 12.62, 35.62], [4.05, 12.61, 33.37], [4.03, 14.91, 33.37], [1.92, 12.64, 31.13], [4.05, 12.61, 31.18], [4.04, 12.65, 28.98], [1.92, 12.59, 28.94], [1.9, 12.64, 26.84], [4.05, 12.63, 26.71], [4.01, 17.21, 37.69], [4.03, 14.91, 37.92], [1.88, 17.2, 35.54], [4.01, 17.2, 35.62], [4.01, 17.2, 33.37], [3.99, 19.49, 33.37], [1.89, 17.2, 31.12], [4.02, 17.22, 31.17], [4.02, 17.13, 28.97], [1.89, 17.22, 28.9], [1.9, 17.21, 26.84], [4.03, 17.19, 26.64]], "relaxed_positions_A": [[0.11, 9.72, 6.88], [0.16, 4.65, 6.97], [1.6, 11.31, 7.56], [1.66, 3.08, 7.66], [2.47, 7.18, 7.88], [0.38, 1.44, 8.6], [3.75, 8.82, 8.86], [3.77, 5.61, 8.92], [2.23, 10.38, 9.5], [2.28, 4.01, 9.63], [2.02, 7.48, 11.69], [2.08, 1.14, 11.87], [0.55, 5.89, 12.42], [0.57, 2.69, 12.54], [3.93, 10.07, 12.68], [1.84, 4.33, 13.52], [2.65, 8.43, 13.66], [2.72, 0.15, 13.79], [4.16, 6.88, 14.34], [4.2, 1.75, 14.52], [-0.03, 9.72, 16.49], [0.0, 4.6, 16.67], [1.45, 11.32, 17.22], [1.51, 3.04, 17.35], [2.33, 7.14, 17.49], [0.24, 1.4, 18.33], [3.6, 8.78, 18.47], [3.62, 5.58, 18.59], [2.09, 10.33, 19.14], [2.14, 3.99, 19.32], [1.67, 7.5, 22.04], [1.71, 0.95, 21.45], [0.41, 5.69, 22.2], [0.27, 2.54, 22.04], [4.0, 10.72, 24.05], [1.65, 3.98, 23.13], [2.79, 8.01, 24.01], [2.33, 0.07, 23.46], [3.58, 5.92, 24.2], [3.77, 1.67, 24.09], [0.02, 21.19, 6.88], [0.07, 16.12, 6.97], [1.51, 22.79, 7.56], [1.57, 14.55, 7.66], [2.38, 18.65, 7.88], [0.29, 12.91, 8.6], [3.66, 20.29, 8.86], [3.68, 17.08, 8.92], [2.14, 21.86, 9.5], [2.2, 15.48, 9.63], [1.94, 18.96, 11.69], [1.99, 12.61, 11.87], [0.46, 17.36, 12.42], [0.48, 14.16, 12.54], [3.84, 21.54, 12.68], [1.75, 15.81, 13.52], [2.57, 19.9, 13.66], [2.64, 11.62, 13.79], [4.08, 18.35, 14.34], [4.11, 13.22, 14.52], [-0.12, 21.2, 16.49], [-0.08, 16.07, 16.67], [1.36, 22.79, 17.22], [1.43, 14.52, 17.35], [2.24, 18.61, 17.49], [0.15, 12.87, 18.33], [3.51, 20.25, 18.47], [3.53, 17.06, 18.59], [2.0, 21.8, 19.14], [2.06, 15.46, 19.32], [1.61, 19.22, 21.24], [1.94, 12.64, 21.99], [0.22, 17.59, 21.85], [0.5, 14.39, 22.05], [3.56, 21.56, 22.43], [1.7, 16.18, 22.84], [2.2, 20.0, 23.33], [2.6, 12.4, 24.15], [3.7, 18.47, 23.98], [3.84, 14.33, 24.12], [1.87, 19.52, 37.69], [1.88, 17.23, 37.92], [3.99, 19.52, 35.55], [1.86, 19.52, 35.63], [1.86, 19.51, 33.37], [1.85, 21.81, 33.37], [4.0, 19.51, 31.08], [1.87, 19.51, 31.15], [1.87, 19.53, 28.9], [4.0, 19.51, 28.86], [4.01, 19.47, 26.73], [1.87, 19.5, 26.59], [2.01, 1.17, 37.69], [1.85, 21.82, 37.92], [4.13, 1.16, 35.55], [2.0, 1.16, 35.63], [2.01, 1.16, 33.37], [1.99, 3.45, 33.37], [4.13, 1.17, 31.08], [2.01, 1.16, 31.15], [2.01, 1.16, 28.9], [4.14, 1.15, 28.87], [4.14, 1.19, 26.73], [2.0, 1.17, 26.62], [3.98, 21.82, 37.69], [4.0, 19.52, 37.92], [1.85, 21.81, 35.55], [3.97, 21.81, 35.63], [3.98, 21.81, 33.37], [4.13, 1.16, 33.37], [1.85, 21.8, 31.08], [3.98, 21.81, 31.14], [3.98, 21.8, 28.89], [1.85, 21.81, 28.84], [1.85, 21.8, 26.74], [3.98, 21.81, 26.57], [1.97, 5.76, 37.69], [1.99, 3.46, 37.92], [4.1, 5.75, 35.55], [1.97, 5.75, 35.63], [1.97, 5.75, 33.37], [1.95, 8.04, 33.37], [4.1, 5.75, 31.09], [1.97, 5.75, 31.16], [1.96, 5.79, 28.9], [4.09, 5.76, 28.89], [4.1, 5.73, 26.72], [1.96, 5.75, 26.65], [4.12, 3.46, 37.69], [4.14, 1.17, 37.92], [1.99, 3.46, 35.55], [4.11, 3.46, 35.63], [4.12, 3.45, 33.37], [4.1, 5.75, 33.37], [1.99, 3.45, 31.08], [4.12, 3.46, 31.16], [4.12, 3.45, 28.92], [1.99, 3.47, 28.87], [1.98, 3.48, 26.78], [4.11, 3.48, 26.65], [1.94, 10.34, 37.69], [1.96, 8.05, 37.92], [4.06, 10.34, 35.55], [1.93, 10.34, 35.63], [1.94, 10.34, 33.37], [1.92, 12.63, 33.37], [4.06, 10.33, 31.1], [1.93, 10.33, 31.16], [1.93, 10.3, 28.9], [4.06, 10.34, 28.87], [4.05, 10.37, 26.66], [1.92, 10.35, 26.64], [4.08, 8.05, 37.69], [4.1, 5.75, 37.92], [1.95, 8.05, 35.55], [4.08, 8.05, 35.63], [4.08, 8.04, 33.37], [4.06, 10.34, 33.37], [1.95, 8.04, 31.09], [4.08, 8.04, 31.15], [4.07, 8.08, 28.89], [1.94, 8.05, 28.87], [1.93, 8.05, 26.69], [4.08, 8.07, 26.61], [1.9, 14.93, 37.69], [1.92, 12.64, 37.92], [4.03, 14.93, 35.55], [1.9, 14.93, 35.63], [1.9, 14.92, 33.37], [1.88, 17.22, 33.37], [4.03, 14.91, 31.1], [1.9, 14.93, 31.17], [1.9, 14.91, 28.93], [4.03, 14.92, 28.9], [4.05, 14.94, 26.75], [1.91, 14.92, 26.64], [4.05, 12.64, 37.69], [4.07, 10.34, 37.92], [1.92, 12.63, 35.55], [4.04, 12.63, 35.63], [4.05, 12.63, 33.37], [4.03, 14.92, 33.37], [1.92, 12.64, 31.11], [4.05, 12.62, 31.17], [4.04, 12.62, 28.93], [1.91, 12.61, 28.93], [1.9, 12.65, 26.81], [4.04, 12.63, 26.71], [4.01, 17.23, 37.69], [4.03, 14.93, 37.92], [1.88, 17.22, 35.55], [4.01, 17.22, 35.63], [4.01, 17.22, 33.37], [3.99, 19.51, 33.37], [1.89, 17.23, 31.09], [4.02, 17.22, 31.16], [4.02, 17.21, 28.93], [1.89, 17.22, 28.88], [1.9, 17.2, 26.79], [4.03, 17.19, 26.66]], "largest_force_eV_per_A": 0.112}, "notes_on_the_results": {"known_limit": "Against measurements of liquid metals on crystals with a gap, this method's works of separation did worse than predicting no change. They are those of ideal, clean faces, and can be many times the measured ones, above all on diamond, SiC and nitrides. ", "warnings": ["The joined cell has rearranged, moving an atom of S in As₂S₃ by 1.9 Å, and another search could end elsewhere."]}, "run_times": ["structure search with the learned potential PET-MAD and D3 (200 atoms): 400 s on 16 vCPUs (AMD EPYC).", "r²SCAN+rVV10 potentials and edges of a bulk crystal in our DFT code (20 atoms): 8 s on 16 vCPUs (AMD EPYC).", "HSE06 band edges of a bulk crystal in our DFT code (20 atoms): 20 s on 16 vCPUs (AMD EPYC).", "r²SCAN+rVV10 relaxation of a slab in our DFT code, 3 runs (80 to 200 atoms): 106 to 2,814 s each on 16 vCPUs (AMD EPYC).", "r²SCAN+rVV10 single point of a slab in our DFT code (200 atoms): 512 s on 60 vCPUs (Intel Xeon).", "r²SCAN+rVV10 single point of a slab in our DFT code, 2 runs (80 to 120 atoms): 100 to 150 s each on 16 vCPUs (AMD EPYC, Intel Xeon)."]}